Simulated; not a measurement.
{"series": "Thermal ALD from Ir(MeCp)(cod) and H2O", "what_changes": "the film or its face", "about": "These values are gathered from the members' own records, and the series may have further members that aren't given here. A pair of members is compared in the methods that have both. The methods disagree on it if two put it in opposite orders, each by more than any stated margin, and it's otherwise too close to tell if one is within that margin. Signs are counted likewise. A percentage is null where the mean size is within the margin. Agreement between methods doesn't show that they're right.", "quantities": [{"quantity": "the lowest temperature at which the film grows, limited or not, in K", "methods_and_checks": ["Our own mean-field simulations of thermal ALD on one face of the film, every 25 °C from 50 to 650 °C, with rate constants from plane-wave DFT: rev-vdW-DF2's structures and vibrations, and each functional's single points. Doses are 10 Pa of the precursor for 2 s and 100 Pa of each co-reactant for 10 s. optB88-vdW is close kin to rev-vdW-DF2, and RPBE has no dispersion, which can give a molecule a false barrier to landing. The model has only the film's own surface and buries free carbon only where a quantity says so, so it can miss the decomposition that ends a real window. It assumes that by-products never return, so that an uphill cycle can run, that a dose of Si or B limits itself, and that just one layer of a compound film can react in a cycle, and mixes freely. It also assumes that H and a co-reactant's own species don't crowd the precursor's, though in DFT's layers they do. Many windows rest on that, so a note gives rev-vdW-DF2's value with shared crowding where it differs. Each cycle has its own list of steps, whose choice can change a carbon-bearing precursor's growth hundreds of times, and decide whether there is any. A full layer can jam, since a step's products need their whole size in it, which can give a false lack of growth. Growth can be very sensitive to those sizes: making one residue 7% smaller cut one cycle's a hundredfold, and giving fragments that differ only in H their own sizes, in place of one, moved some onsets by over 200 K, in several functionals alike. Growth counts as the film's where it's near its composition, the precursor doesn't go on depositing with its residues, and no one foreign solid stays favoured, with over one atom a nm² of its foreign elements on the face, through all the doses (in unlimited growth, the precursor's) of the last cycle, or of most of the last ones where they swing. One usually is after some dose, so a real film may be impure. Growth doesn't count as self-limited where a longer dose of the precursor, or of a co-reactant with Al or Zn, was found to raise the deposit steeply, to several layers. All four functionals put every checked deposition from a halide, a carbonyl or RuO4 too far uphill, by about half of its enthalpy's mean size, so a lack of growth, or etching, may be false even where they agree. This model missed our pass mark against published processes (70% of each outcome right, and temperatures within 50 K, better than guessing their median and 75% in order). So did an earlier version, whose cases guided its changes. It ran at its own doses, on flat faces, and is fitted to no case, but wasn't built blind to any. Growth counted, self-limited or not, at any temperature that the paper tried, unless one foreign solid stayed favoured. The figures are rev-vdW-DF2's. Its new cases are too few for a pass. Of 6 processes that grew the metal, it grew it in 3, but all of those are just old cases with one more dose. In 6 that grew an oxide or a nitride, it grew no metal, but nothing else either. For 7 precursors, its temperatures of decomposition were a mean 219 K from the published ones (42% of the absolute temperature; +162 K with its sign), or 120 K (23%; +40 K) if their carbon can become graphite, against 85 K for guessing their median. Many of the published ones are only upper bounds, and one is disputed. On the old cases, which are no test of the changes, it grew the metal in 19 of the 24 that did (RPBE in 4, and rev-vdW-DF2 in 2 if every adsorbate crowds every other), and wrongly in 3 of the 11 that didn't. It was off by 78 K (16%; +58 K) in 18 lowest reported temperatures of growth, against 47 K for guessing, and by 267 K (50%; +255 K) in 8 of decomposition, or 126 K (24%; +37 K) with graphite, against 86 K. Temperatures outside 50 to 650 °C count as those ends, and without graphite 9 of the 15 precursors didn't decompose below 650 °C. Most of the processes that grew the metal burn the ligands of Ru, Rh or Ir, and none confirms the model's growth from a chloride, or of a silicide or an aluminide. The model also missed our pass mark on published processes for Co, Cu, Ni, Pt, W and four nitrides, with no silicide or aluminide among them. They were listed beforehand, but the model was then changed after runs on closely related cycles, and a few weren't calculated. In rev-vdW-DF2 it grew the metal in 13 of 15 that did (7 if every adsorbate crowds every other, and 4 in RPBE), though two of those were only a Cu precursor's own decomposition. The count stayed at 13 until more of nitrogen's steps were added, which made it 14, but that came after these results had been seen, so the gain is no test. It grew the metal in just 2 of 12 more that had been set aside as poorer tests. It grew a conducting nitride in 2 of 10 that did, and only from 450 °C. Of 28 that gave an oxide, another nitride or nothing, it wrongly grew the conductor in 11 (4 with that crowding), and nothing in 14. With O₂ or O₃ as the only co-reactant, all 12 processes of Co, Cu, Ni and W really gave oxides, but it gave the metal in 7. It was off by a mean 122 K (23% of the absolute temperature; +89 K with its sign) in 11 lowest reported temperatures of growth, most of all on the nitrides, against 79 K for guessing their median. In 11 temperatures of decomposition, many only bounds and none on Cu or Ni, it was off by 264 K (51%; +264 K), or 135 K (26%; +84 K) with graphite, against 66 K. Those figures count as 650 °C the 2 that didn't grow below that, and the 7 that didn't decompose (1 with graphite)."], "members": [{"member": "Ir(100)", "note": "None up to 923 K in RPBE. With shared crowding, none. At 350 °C rev-vdW-DF2 favours solid C after Ir(MeCp)(cod), by 0.87 eV an atom. The model keeps such atoms on top, for another dose to remove, so a real film may be less pure, or that solid. The precursor's carbon has no sink in the model's main runs, so any that stays shuts the face, and limits the growth by assumption. A lack of deposition by the precursor alone, or a window's upper end, is therefore no sign that it's stable. In the other limit, if its carbon can also become graphite with no barrier, which may be too easy, the precursor alone first goes on depositing at 325 °C in rev-vdW-DF2. Only bare C atoms and chains become graphite, so any other fragments can jam the face, and delay that by over 100 K. At 275 °C in rev-vdW-DF2 the cycles don't settle, but swing, and their mean is given. Such swings need the model's uniform layer, and may not be real.", "rev-vdW-DF2": 548.0, "r²SCAN+rVV10": 573.0, "optB88-vdW": 548.0}, {"member": "Ir(111)", "note": "None up to 923 K in RPBE. With shared crowding, 723 K. The cycles already deposit from 723 K in rev-vdW-DF2 (solid C), and only the favouring of that solid keeps this from counting. How much of it would form wasn't calculated. The precursor's carbon has no sink in the model's main runs, so any that stays shuts the face, and limits the growth by assumption. A lack of deposition by the precursor alone, or a window's upper end, is therefore no sign that it's stable. In the other limit, if its carbon can also become graphite with no barrier, which may be too easy, the precursor alone first goes on depositing at 400 °C in rev-vdW-DF2. Only bare C atoms and chains become graphite, so any other fragments can jam the face, and delay that by over 100 K. At 375 °C in rev-vdW-DF2; 425 °C in r²SCAN+rVV10 the cycles don't settle, but swing, and their mean is given. Such swings need the model's uniform layer, and may not be real.", "rev-vdW-DF2": 773.0, "r²SCAN+rVV10": 698.0, "optB88-vdW": 723.0}, {"member": "Ir(211)", "note": "With shared crowding, none. The cycles already deposit from 623 K in rev-vdW-DF2 (solid C), 673 K in r²SCAN+rVV10 (solid C) and 573 K in optB88-vdW (solid C), and only the favouring of that solid keeps this from counting. How much of it would form wasn't calculated. At 400 °C rev-vdW-DF2 favours solid C after Ir(MeCp)(cod), by 1.06 eV an atom. The model keeps such atoms on top, for another dose to remove, so a real film may be less pure, or that solid. In the model all sites are alike, and each fragment and top has the best place that was found, so on this face every site can act as the step's edge, and the terraces have no paths of their own. As the precursor lands, a ligand already lets go of much of its hold on the metal, so its binding includes that, and its first barriers aren't those of the whole molecule. Whether a search finds such a form is partly chance, and can make similar precursors' binding differ by over 2 eV. The precursor's carbon has no sink in the model's main runs, so any that stays shuts the face, and limits the growth by assumption. A lack of deposition by the precursor alone, or a window's upper end, is therefore no sign that it's stable. In the other limit, if its carbon can also become graphite with no barrier, which may be too easy, the precursor alone first goes on depositing at 375 °C in rev-vdW-DF2. Only bare C atoms and chains become graphite, so any other fragments can jam the face, and delay that by over 100 K. At 325 to 375 °C in rev-vdW-DF2; 375 to 400 °C in r²SCAN+rVV10; 275 to 325 °C in optB88-vdW the cycles don't settle, but swing, and their mean is given. Such swings need the model's uniform layer, and may not be real.", "rev-vdW-DF2": 648.0, "r²SCAN+rVV10": 698.0, "optB88-vdW": 623.0, "RPBE": 548.0}], "agreement": {"margin": 25.0, "all methods but RPBE": {"on_each_member's_sign": {"agree": 3, "disagree": 0}, "on_each_pair's_order": {"agree": 2, "disagree": 0, "too_close_to_tell": 1}}, "all methods": {"on_each_member's_sign": {"agree": 3, "disagree": 0}, "on_each_pair's_order": {"agree": 2, "disagree": 0, "too_close_to_tell": 1}}, "r²SCAN+rVV10 against rev-vdW-DF2": {"on_each_member's_sign": {"agree": 3, "disagree": 0}, "on_each_pair's_order": {"agree": 2, "disagree": 0, "too_close_to_tell": 1}, "mean_difference": 0.0, "mean_absolute_difference_as_percent_of_the_mean_size": 7.6, "mean_absolute_difference_in_changes_between_members_as_percent_of_their_mean_size": 55.6}, "optB88-vdW against rev-vdW-DF2": {"on_each_member's_sign": {"agree": 3, "disagree": 0}, "on_each_pair's_order": {"agree": 3, "disagree": 0}, "mean_difference": -25.0, "mean_absolute_difference_as_percent_of_the_mean_size": 3.8, "mean_absolute_difference_in_changes_between_members_as_percent_of_their_mean_size": 22.2}}}, {"quantity": "the lowest temperature at which one dose of the precursor by itself leaves a C atom a nm² in broken ligands, in K", "methods_and_checks": ["Our own mean-field simulations of thermal ALD on one face of the film, every 25 °C from 50 to 650 °C, with rate constants from plane-wave DFT: rev-vdW-DF2's structures and vibrations, and each functional's single points. Doses are 10 Pa of the precursor for 2 s and 100 Pa of each co-reactant for 10 s. optB88-vdW is close kin to rev-vdW-DF2, and RPBE has no dispersion, which can give a molecule a false barrier to landing. The model has only the film's own surface and buries free carbon only where a quantity says so, so it can miss the decomposition that ends a real window. It assumes that by-products never return, so that an uphill cycle can run, that a dose of Si or B limits itself, and that just one layer of a compound film can react in a cycle, and mixes freely. It also assumes that H and a co-reactant's own species don't crowd the precursor's, though in DFT's layers they do. Many windows rest on that, so a note gives rev-vdW-DF2's value with shared crowding where it differs. Each cycle has its own list of steps, whose choice can change a carbon-bearing precursor's growth hundreds of times, and decide whether there is any. A full layer can jam, since a step's products need their whole size in it, which can give a false lack of growth. Growth can be very sensitive to those sizes: making one residue 7% smaller cut one cycle's a hundredfold, and giving fragments that differ only in H their own sizes, in place of one, moved some onsets by over 200 K, in several functionals alike. Growth counts as the film's where it's near its composition, the precursor doesn't go on depositing with its residues, and no one foreign solid stays favoured, with over one atom a nm² of its foreign elements on the face, through all the doses (in unlimited growth, the precursor's) of the last cycle, or of most of the last ones where they swing. One usually is after some dose, so a real film may be impure. Growth doesn't count as self-limited where a longer dose of the precursor, or of a co-reactant with Al or Zn, was found to raise the deposit steeply, to several layers. All four functionals put every checked deposition from a halide, a carbonyl or RuO4 too far uphill, by about half of its enthalpy's mean size, so a lack of growth, or etching, may be false even where they agree. This model missed our pass mark against published processes (70% of each outcome right, and temperatures within 50 K, better than guessing their median and 75% in order). So did an earlier version, whose cases guided its changes. It ran at its own doses, on flat faces, and is fitted to no case, but wasn't built blind to any. Growth counted, self-limited or not, at any temperature that the paper tried, unless one foreign solid stayed favoured. The figures are rev-vdW-DF2's. Its new cases are too few for a pass. Of 6 processes that grew the metal, it grew it in 3, but all of those are just old cases with one more dose. In 6 that grew an oxide or a nitride, it grew no metal, but nothing else either. For 7 precursors, its temperatures of decomposition were a mean 219 K from the published ones (42% of the absolute temperature; +162 K with its sign), or 120 K (23%; +40 K) if their carbon can become graphite, against 85 K for guessing their median. Many of the published ones are only upper bounds, and one is disputed. On the old cases, which are no test of the changes, it grew the metal in 19 of the 24 that did (RPBE in 4, and rev-vdW-DF2 in 2 if every adsorbate crowds every other), and wrongly in 3 of the 11 that didn't. It was off by 78 K (16%; +58 K) in 18 lowest reported temperatures of growth, against 47 K for guessing, and by 267 K (50%; +255 K) in 8 of decomposition, or 126 K (24%; +37 K) with graphite, against 86 K. Temperatures outside 50 to 650 °C count as those ends, and without graphite 9 of the 15 precursors didn't decompose below 650 °C. Most of the processes that grew the metal burn the ligands of Ru, Rh or Ir, and none confirms the model's growth from a chloride, or of a silicide or an aluminide. The model also missed our pass mark on published processes for Co, Cu, Ni, Pt, W and four nitrides, with no silicide or aluminide among them. They were listed beforehand, but the model was then changed after runs on closely related cycles, and a few weren't calculated. In rev-vdW-DF2 it grew the metal in 13 of 15 that did (7 if every adsorbate crowds every other, and 4 in RPBE), though two of those were only a Cu precursor's own decomposition. The count stayed at 13 until more of nitrogen's steps were added, which made it 14, but that came after these results had been seen, so the gain is no test. It grew the metal in just 2 of 12 more that had been set aside as poorer tests. It grew a conducting nitride in 2 of 10 that did, and only from 450 °C. Of 28 that gave an oxide, another nitride or nothing, it wrongly grew the conductor in 11 (4 with that crowding), and nothing in 14. With O₂ or O₃ as the only co-reactant, all 12 processes of Co, Cu, Ni and W really gave oxides, but it gave the metal in 7. It was off by a mean 122 K (23% of the absolute temperature; +89 K with its sign) in 11 lowest reported temperatures of growth, most of all on the nitrides, against 79 K for guessing their median. In 11 temperatures of decomposition, many only bounds and none on Cu or Ni, it was off by 264 K (51%; +264 K), or 135 K (26%; +84 K) with graphite, against 66 K. Those figures count as 650 °C the 2 that didn't grow below that, and the 7 that didn't decompose (1 with graphite)."], "members": [{"member": "Ir(100)", "note": "None up to 923 K in RPBE. Perhaps lower in rev-vdW-DF2, r²SCAN+rVV10 and optB88-vdW. The precursor's carbon has no sink in the model's main runs, so any that stays shuts the face, and limits the growth by assumption. A lack of deposition by the precursor alone, or a window's upper end, is therefore no sign that it's stable. In the other limit, if its carbon can also become graphite with no barrier, which may be too easy, the precursor alone first goes on depositing at 325 °C in rev-vdW-DF2. Only bare C atoms and chains become graphite, so any other fragments can jam the face, and delay that by over 100 K.", "rev-vdW-DF2": 323.0, "r²SCAN+rVV10": 323.0, "optB88-vdW": 323.0}, {"member": "Ir(111)", "note": "None up to 923 K in RPBE. Perhaps lower in rev-vdW-DF2, r²SCAN+rVV10 and optB88-vdW. The precursor's carbon has no sink in the model's main runs, so any that stays shuts the face, and limits the growth by assumption. A lack of deposition by the precursor alone, or a window's upper end, is therefore no sign that it's stable. In the other limit, if its carbon can also become graphite with no barrier, which may be too easy, the precursor alone first goes on depositing at 400 °C in rev-vdW-DF2. Only bare C atoms and chains become graphite, so any other fragments can jam the face, and delay that by over 100 K.", "rev-vdW-DF2": 323.0, "r²SCAN+rVV10": 323.0, "optB88-vdW": 323.0}, {"member": "Ir(211)", "note": "Perhaps lower in rev-vdW-DF2, r²SCAN+rVV10, optB88-vdW and RPBE. In the model all sites are alike, and each fragment and top has the best place that was found, so on this face every site can act as the step's edge, and the terraces have no paths of their own. As the precursor lands, a ligand already lets go of much of its hold on the metal, so its binding includes that, and its first barriers aren't those of the whole molecule. Whether a search finds such a form is partly chance, and can make similar precursors' binding differ by over 2 eV. The precursor's carbon has no sink in the model's main runs, so any that stays shuts the face, and limits the growth by assumption. A lack of deposition by the precursor alone, or a window's upper end, is therefore no sign that it's stable. In the other limit, if its carbon can also become graphite with no barrier, which may be too easy, the precursor alone first goes on depositing at 375 °C in rev-vdW-DF2. Only bare C atoms and chains become graphite, so any other fragments can jam the face, and delay that by over 100 K.", "rev-vdW-DF2": 323.0, "r²SCAN+rVV10": 323.0, "optB88-vdW": 323.0, "RPBE": 323.0}], "agreement": {"margin": 25.0, "all methods but RPBE": {"on_each_member's_sign": {"agree": 3, "disagree": 0}, "on_each_pair's_order": {"agree": 0, "disagree": 0, "too_close_to_tell": 3}}, "all methods": {"on_each_member's_sign": {"agree": 3, "disagree": 0}, "on_each_pair's_order": {"agree": 0, "disagree": 0, "too_close_to_tell": 3}}, "r²SCAN+rVV10 against rev-vdW-DF2": {"on_each_member's_sign": {"agree": 3, "disagree": 0}, "on_each_pair's_order": {"agree": 0, "disagree": 0, "too_close_to_tell": 3}, "mean_difference": 0.0, "mean_absolute_difference_as_percent_of_the_mean_size": 0.0, "mean_absolute_difference_in_changes_between_members_as_percent_of_their_mean_size": null}, "optB88-vdW against rev-vdW-DF2": {"on_each_member's_sign": {"agree": 3, "disagree": 0}, "on_each_pair's_order": {"agree": 0, "disagree": 0, "too_close_to_tell": 3}, "mean_difference": 0.0, "mean_absolute_difference_as_percent_of_the_mean_size": 0.0, "mean_absolute_difference_in_changes_between_members_as_percent_of_their_mean_size": null}}}, {"quantity": "the lowest temperature at which the precursor by itself goes on depositing if its carbon can also become graphite with no barrier, in K", "methods_and_checks": ["Our own mean-field simulations of thermal ALD on one face of the film, every 25 °C from 50 to 650 °C, with rate constants from plane-wave DFT: rev-vdW-DF2's structures and vibrations, and each functional's single points. Doses are 10 Pa of the precursor for 2 s and 100 Pa of each co-reactant for 10 s. optB88-vdW is close kin to rev-vdW-DF2, and RPBE has no dispersion, which can give a molecule a false barrier to landing. The model has only the film's own surface and buries free carbon only where a quantity says so, so it can miss the decomposition that ends a real window. It assumes that by-products never return, so that an uphill cycle can run, that a dose of Si or B limits itself, and that just one layer of a compound film can react in a cycle, and mixes freely. It also assumes that H and a co-reactant's own species don't crowd the precursor's, though in DFT's layers they do. Many windows rest on that, so a note gives rev-vdW-DF2's value with shared crowding where it differs. Each cycle has its own list of steps, whose choice can change a carbon-bearing precursor's growth hundreds of times, and decide whether there is any. A full layer can jam, since a step's products need their whole size in it, which can give a false lack of growth. Growth can be very sensitive to those sizes: making one residue 7% smaller cut one cycle's a hundredfold, and giving fragments that differ only in H their own sizes, in place of one, moved some onsets by over 200 K, in several functionals alike. Growth counts as the film's where it's near its composition, the precursor doesn't go on depositing with its residues, and no one foreign solid stays favoured, with over one atom a nm² of its foreign elements on the face, through all the doses (in unlimited growth, the precursor's) of the last cycle, or of most of the last ones where they swing. One usually is after some dose, so a real film may be impure. Growth doesn't count as self-limited where a longer dose of the precursor, or of a co-reactant with Al or Zn, was found to raise the deposit steeply, to several layers. All four functionals put every checked deposition from a halide, a carbonyl or RuO4 too far uphill, by about half of its enthalpy's mean size, so a lack of growth, or etching, may be false even where they agree. This model missed our pass mark against published processes (70% of each outcome right, and temperatures within 50 K, better than guessing their median and 75% in order). So did an earlier version, whose cases guided its changes. It ran at its own doses, on flat faces, and is fitted to no case, but wasn't built blind to any. Growth counted, self-limited or not, at any temperature that the paper tried, unless one foreign solid stayed favoured. The figures are rev-vdW-DF2's. Its new cases are too few for a pass. Of 6 processes that grew the metal, it grew it in 3, but all of those are just old cases with one more dose. In 6 that grew an oxide or a nitride, it grew no metal, but nothing else either. For 7 precursors, its temperatures of decomposition were a mean 219 K from the published ones (42% of the absolute temperature; +162 K with its sign), or 120 K (23%; +40 K) if their carbon can become graphite, against 85 K for guessing their median. Many of the published ones are only upper bounds, and one is disputed. On the old cases, which are no test of the changes, it grew the metal in 19 of the 24 that did (RPBE in 4, and rev-vdW-DF2 in 2 if every adsorbate crowds every other), and wrongly in 3 of the 11 that didn't. It was off by 78 K (16%; +58 K) in 18 lowest reported temperatures of growth, against 47 K for guessing, and by 267 K (50%; +255 K) in 8 of decomposition, or 126 K (24%; +37 K) with graphite, against 86 K. Temperatures outside 50 to 650 °C count as those ends, and without graphite 9 of the 15 precursors didn't decompose below 650 °C. Most of the processes that grew the metal burn the ligands of Ru, Rh or Ir, and none confirms the model's growth from a chloride, or of a silicide or an aluminide. The model also missed our pass mark on published processes for Co, Cu, Ni, Pt, W and four nitrides, with no silicide or aluminide among them. They were listed beforehand, but the model was then changed after runs on closely related cycles, and a few weren't calculated. In rev-vdW-DF2 it grew the metal in 13 of 15 that did (7 if every adsorbate crowds every other, and 4 in RPBE), though two of those were only a Cu precursor's own decomposition. The count stayed at 13 until more of nitrogen's steps were added, which made it 14, but that came after these results had been seen, so the gain is no test. It grew the metal in just 2 of 12 more that had been set aside as poorer tests. It grew a conducting nitride in 2 of 10 that did, and only from 450 °C. Of 28 that gave an oxide, another nitride or nothing, it wrongly grew the conductor in 11 (4 with that crowding), and nothing in 14. With O₂ or O₃ as the only co-reactant, all 12 processes of Co, Cu, Ni and W really gave oxides, but it gave the metal in 7. It was off by a mean 122 K (23% of the absolute temperature; +89 K with its sign) in 11 lowest reported temperatures of growth, most of all on the nitrides, against 79 K for guessing their median. In 11 temperatures of decomposition, many only bounds and none on Cu or Ni, it was off by 264 K (51%; +264 K), or 135 K (26%; +84 K) with graphite, against 66 K. Those figures count as 650 °C the 2 that didn't grow below that, and the 7 that didn't decompose (1 with graphite)."], "members": [{"member": "Ir(100)", "note": "No temperature can be given in RPBE. The precursor's carbon has no sink in the model's main runs, so any that stays shuts the face, and limits the growth by assumption. A lack of deposition by the precursor alone, or a window's upper end, is therefore no sign that it's stable. In the other limit, if its carbon can also become graphite with no barrier, which may be too easy, the precursor alone first goes on depositing at 325 °C in rev-vdW-DF2. Only bare C atoms and chains become graphite, so any other fragments can jam the face, and delay that by over 100 K.", "rev-vdW-DF2": 598.0, "r²SCAN+rVV10": 623.0, "optB88-vdW": 598.0}, {"member": "Ir(111)", "note": "No temperature can be given in RPBE. With shared crowding, 648 K. The precursor's carbon has no sink in the model's main runs, so any that stays shuts the face, and limits the growth by assumption. A lack of deposition by the precursor alone, or a window's upper end, is therefore no sign that it's stable. In the other limit, if its carbon can also become graphite with no barrier, which may be too easy, the precursor alone first goes on depositing at 400 °C in rev-vdW-DF2. Only bare C atoms and chains become graphite, so any other fragments can jam the face, and delay that by over 100 K.", "rev-vdW-DF2": 673.0, "r²SCAN+rVV10": 673.0, "optB88-vdW": 773.0}, {"member": "Ir(211)", "note": "In the model all sites are alike, and each fragment and top has the best place that was found, so on this face every site can act as the step's edge, and the terraces have no paths of their own. As the precursor lands, a ligand already lets go of much of its hold on the metal, so its binding includes that, and its first barriers aren't those of the whole molecule. Whether a search finds such a form is partly chance, and can make similar precursors' binding differ by over 2 eV. The precursor's carbon has no sink in the model's main runs, so any that stays shuts the face, and limits the growth by assumption. A lack of deposition by the precursor alone, or a window's upper end, is therefore no sign that it's stable. In the other limit, if its carbon can also become graphite with no barrier, which may be too easy, the precursor alone first goes on depositing at 375 °C in rev-vdW-DF2. Only bare C atoms and chains become graphite, so any other fragments can jam the face, and delay that by over 100 K.", "rev-vdW-DF2": 648.0, "r²SCAN+rVV10": 673.0, "optB88-vdW": 648.0, "RPBE": 548.0}], "agreement": {"margin": 25.0, "all methods but RPBE": {"on_each_member's_sign": {"agree": 3, "disagree": 0}, "on_each_pair's_order": {"agree": 2, "disagree": 0, "too_close_to_tell": 1}}, "all methods": {"on_each_member's_sign": {"agree": 3, "disagree": 0}, "on_each_pair's_order": {"agree": 2, "disagree": 0, "too_close_to_tell": 1}}, "r²SCAN+rVV10 against rev-vdW-DF2": {"on_each_member's_sign": {"agree": 3, "disagree": 0}, "on_each_pair's_order": {"agree": 2, "disagree": 0, "too_close_to_tell": 1}, "mean_difference": 16.7, "mean_absolute_difference_as_percent_of_the_mean_size": 2.6, "mean_absolute_difference_in_changes_between_members_as_percent_of_their_mean_size": 33.3}, "optB88-vdW against rev-vdW-DF2": {"on_each_member's_sign": {"agree": 3, "disagree": 0}, "on_each_pair's_order": {"agree": 2, "disagree": 0, "too_close_to_tell": 1}, "mean_difference": 33.3, "mean_absolute_difference_as_percent_of_the_mean_size": 5.2, "mean_absolute_difference_in_changes_between_members_as_percent_of_their_mean_size": 133.3}}}, {"quantity": "the width of the film's window of self-limited growth up to 400 °C, in K (25 for each temperature in it)", "methods_and_checks": ["Our own mean-field simulations of thermal ALD on one face of the film, every 25 °C from 50 to 650 °C, with rate constants from plane-wave DFT: rev-vdW-DF2's structures and vibrations, and each functional's single points. Doses are 10 Pa of the precursor for 2 s and 100 Pa of each co-reactant for 10 s. optB88-vdW is close kin to rev-vdW-DF2, and RPBE has no dispersion, which can give a molecule a false barrier to landing. The model has only the film's own surface and buries free carbon only where a quantity says so, so it can miss the decomposition that ends a real window. It assumes that by-products never return, so that an uphill cycle can run, that a dose of Si or B limits itself, and that just one layer of a compound film can react in a cycle, and mixes freely. It also assumes that H and a co-reactant's own species don't crowd the precursor's, though in DFT's layers they do. Many windows rest on that, so a note gives rev-vdW-DF2's value with shared crowding where it differs. Each cycle has its own list of steps, whose choice can change a carbon-bearing precursor's growth hundreds of times, and decide whether there is any. A full layer can jam, since a step's products need their whole size in it, which can give a false lack of growth. Growth can be very sensitive to those sizes: making one residue 7% smaller cut one cycle's a hundredfold, and giving fragments that differ only in H their own sizes, in place of one, moved some onsets by over 200 K, in several functionals alike. Growth counts as the film's where it's near its composition, the precursor doesn't go on depositing with its residues, and no one foreign solid stays favoured, with over one atom a nm² of its foreign elements on the face, through all the doses (in unlimited growth, the precursor's) of the last cycle, or of most of the last ones where they swing. One usually is after some dose, so a real film may be impure. Growth doesn't count as self-limited where a longer dose of the precursor, or of a co-reactant with Al or Zn, was found to raise the deposit steeply, to several layers. All four functionals put every checked deposition from a halide, a carbonyl or RuO4 too far uphill, by about half of its enthalpy's mean size, so a lack of growth, or etching, may be false even where they agree. This model missed our pass mark against published processes (70% of each outcome right, and temperatures within 50 K, better than guessing their median and 75% in order). So did an earlier version, whose cases guided its changes. It ran at its own doses, on flat faces, and is fitted to no case, but wasn't built blind to any. Growth counted, self-limited or not, at any temperature that the paper tried, unless one foreign solid stayed favoured. The figures are rev-vdW-DF2's. Its new cases are too few for a pass. Of 6 processes that grew the metal, it grew it in 3, but all of those are just old cases with one more dose. In 6 that grew an oxide or a nitride, it grew no metal, but nothing else either. For 7 precursors, its temperatures of decomposition were a mean 219 K from the published ones (42% of the absolute temperature; +162 K with its sign), or 120 K (23%; +40 K) if their carbon can become graphite, against 85 K for guessing their median. Many of the published ones are only upper bounds, and one is disputed. On the old cases, which are no test of the changes, it grew the metal in 19 of the 24 that did (RPBE in 4, and rev-vdW-DF2 in 2 if every adsorbate crowds every other), and wrongly in 3 of the 11 that didn't. It was off by 78 K (16%; +58 K) in 18 lowest reported temperatures of growth, against 47 K for guessing, and by 267 K (50%; +255 K) in 8 of decomposition, or 126 K (24%; +37 K) with graphite, against 86 K. Temperatures outside 50 to 650 °C count as those ends, and without graphite 9 of the 15 precursors didn't decompose below 650 °C. Most of the processes that grew the metal burn the ligands of Ru, Rh or Ir, and none confirms the model's growth from a chloride, or of a silicide or an aluminide. The model also missed our pass mark on published processes for Co, Cu, Ni, Pt, W and four nitrides, with no silicide or aluminide among them. They were listed beforehand, but the model was then changed after runs on closely related cycles, and a few weren't calculated. In rev-vdW-DF2 it grew the metal in 13 of 15 that did (7 if every adsorbate crowds every other, and 4 in RPBE), though two of those were only a Cu precursor's own decomposition. The count stayed at 13 until more of nitrogen's steps were added, which made it 14, but that came after these results had been seen, so the gain is no test. It grew the metal in just 2 of 12 more that had been set aside as poorer tests. It grew a conducting nitride in 2 of 10 that did, and only from 450 °C. Of 28 that gave an oxide, another nitride or nothing, it wrongly grew the conductor in 11 (4 with that crowding), and nothing in 14. With O₂ or O₃ as the only co-reactant, all 12 processes of Co, Cu, Ni and W really gave oxides, but it gave the metal in 7. It was off by a mean 122 K (23% of the absolute temperature; +89 K with its sign) in 11 lowest reported temperatures of growth, most of all on the nitrides, against 79 K for guessing their median. In 11 temperatures of decomposition, many only bounds and none on Cu or Ni, it was off by 264 K (51%; +264 K), or 135 K (26%; +84 K) with graphite, against 66 K. Those figures count as 650 °C the 2 that didn't grow below that, and the 7 that didn't decompose (1 with graphite)."], "members": [{"member": "Ir(100)", "note": "With shared crowding, 0 K. The precursor's own deposition leaves 50 K of rev-vdW-DF2's window if its carbon can also become graphite with no barrier. At 350 °C rev-vdW-DF2 favours solid C after Ir(MeCp)(cod), by 0.87 eV an atom. The model keeps such atoms on top, for another dose to remove, so a real film may be less pure, or that solid. The precursor's carbon has no sink in the model's main runs, so any that stays shuts the face, and limits the growth by assumption. A lack of deposition by the precursor alone, or a window's upper end, is therefore no sign that it's stable. In the other limit, if its carbon can also become graphite with no barrier, which may be too easy, the precursor alone first goes on depositing at 325 °C in rev-vdW-DF2. Only bare C atoms and chains become graphite, so any other fragments can jam the face, and delay that by over 100 K. At 275 °C in rev-vdW-DF2 the cycles don't settle, but swing, and their mean is given. Such swings need the model's uniform layer, and may not be real.", "rev-vdW-DF2": 150.0, "r²SCAN+rVV10": 125.0, "optB88-vdW": 150.0, "RPBE": 0.0}, {"member": "Ir(111)", "note": "The precursor's carbon has no sink in the model's main runs, so any that stays shuts the face, and limits the growth by assumption. A lack of deposition by the precursor alone, or a window's upper end, is therefore no sign that it's stable. In the other limit, if its carbon can also become graphite with no barrier, which may be too easy, the precursor alone first goes on depositing at 400 °C in rev-vdW-DF2. Only bare C atoms and chains become graphite, so any other fragments can jam the face, and delay that by over 100 K. At 375 °C in rev-vdW-DF2; 425 °C in r²SCAN+rVV10 the cycles don't settle, but swing, and their mean is given. Such swings need the model's uniform layer, and may not be real.", "rev-vdW-DF2": 0.0, "r²SCAN+rVV10": 0.0, "optB88-vdW": 0.0, "RPBE": 0.0}, {"member": "Ir(211)", "note": "With shared crowding, 0 K. The precursor's own deposition leaves 0 K of rev-vdW-DF2's window if its carbon can also become graphite with no barrier. At 400 °C rev-vdW-DF2 favours solid C after Ir(MeCp)(cod), by 1.06 eV an atom. The model keeps such atoms on top, for another dose to remove, so a real film may be less pure, or that solid. In the model all sites are alike, and each fragment and top has the best place that was found, so on this face every site can act as the step's edge, and the terraces have no paths of their own. As the precursor lands, a ligand already lets go of much of its hold on the metal, so its binding includes that, and its first barriers aren't those of the whole molecule. Whether a search finds such a form is partly chance, and can make similar precursors' binding differ by over 2 eV. The precursor's carbon has no sink in the model's main runs, so any that stays shuts the face, and limits the growth by assumption. A lack of deposition by the precursor alone, or a window's upper end, is therefore no sign that it's stable. In the other limit, if its carbon can also become graphite with no barrier, which may be too easy, the precursor alone first goes on depositing at 375 °C in rev-vdW-DF2. Only bare C atoms and chains become graphite, so any other fragments can jam the face, and delay that by over 100 K. At 325 to 375 °C in rev-vdW-DF2; 375 to 400 °C in r²SCAN+rVV10; 275 to 325 °C in optB88-vdW the cycles don't settle, but swing, and their mean is given. Such swings need the model's uniform layer, and may not be real.", "rev-vdW-DF2": 50.0, "r²SCAN+rVV10": 0.0, "optB88-vdW": 75.0, "RPBE": 150.0}], "agreement": {"margin": 25.0, "all methods but RPBE": {"on_each_member's_sign": {"agree": 1, "disagree": 0, "too_close_to_tell": 2}, "on_each_pair's_order": {"agree": 2, "disagree": 0, "too_close_to_tell": 1}}, "all methods": {"on_each_member's_sign": {"agree": 0, "disagree": 0, "too_close_to_tell": 3}, "on_each_pair's_order": {"agree": 0, "disagree": 1, "too_close_to_tell": 2}}, "r²SCAN+rVV10 against rev-vdW-DF2": {"on_each_member's_sign": {"agree": 1, "disagree": 0, "too_close_to_tell": 2}, "on_each_pair's_order": {"agree": 2, "disagree": 0, "too_close_to_tell": 1}, "mean_difference": -25.0, "mean_absolute_difference_as_percent_of_the_mean_size": 37.5, "mean_absolute_difference_in_changes_between_members_as_percent_of_their_mean_size": 33.3}, "optB88-vdW against rev-vdW-DF2": {"on_each_member's_sign": {"agree": 2, "disagree": 0, "too_close_to_tell": 1}, "on_each_pair's_order": {"agree": 3, "disagree": 0}, "mean_difference": 8.33, "mean_absolute_difference_as_percent_of_the_mean_size": 12.5, "mean_absolute_difference_in_changes_between_members_as_percent_of_their_mean_size": 16.7}, "RPBE against rev-vdW-DF2": {"on_each_member's_sign": {"agree": 1, "disagree": 0, "too_close_to_tell": 2}, "on_each_pair's_order": {"agree": 1, "disagree": 1, "too_close_to_tell": 1}, "mean_difference": -16.7, "mean_absolute_difference_as_percent_of_the_mean_size": 125.0, "mean_absolute_difference_in_changes_between_members_as_percent_of_their_mean_size": 166.7}}}]}